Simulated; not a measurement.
{"formula": "Ba2ScHO3", "space_group": "P4/nmm", "property": "effective masses", "method": {"name": "r²SCAN without spin–orbit coupling or phonons, as the bare bands' conductivity masses, averaged over each edge's carriers at 300 K", "program": "The DFT code and BoltzTraP2 26.3.1", "known_error": "In our tests against HSE06 with spin–orbit coupling, r²SCAN's mean masses were 8% off for the electrons of 12 semiconductors and 13% off for the holes of nine, which were mostly too light."}, "notes": ["A carrier's mass is the harmonic mean over directions.", "The distance to the next band is the least at one k-point, among the states within 0.1 eV of the edge.", "Coordinates of k are in the reciprocal axes of the conventional cell.", "The remaining notes are on the crystal's structure and ground state.", "The gap in r²SCAN is typically 20 to 30% too narrow, by our tests."], "structure": {"origin_choice": 2, "cell": {"a": 4.147, "c": 13.879}, "sites": [["Ba", "2c", 0.25, 0.25, 0.1024], ["Ba", "2c", 0.25, 0.25, 0.374], ["Sc", "2c", 0.25, 0.25, 0.7684], ["O", "2c", 0.25, 0.25, 0.9122], ["O", "4f", 0.75, 0.25, 0.2529], ["H", "2c", 0.25, 0.25, 0.5832]], "relaxed_in": "r²SCAN", "starting_structure": "a guess, made by putting other elements into another crystal's structure, and relaxing or resizing it with learned potentials"}, "values": {"electron_mass_mₑ": 0.87, "electron_masses_by_direction_mₑ": {"in the ab plane": 0.63, "along c": 3.4}, "electron_density_of_states_mass_mₑ": 0.92, "effective_density_of_conduction_states_at_300_K_per_cm3": 2.2e+19, "conduction_bottom_at": "Γ", "distance_to_the_next_conduction_band_eV": 0.59, "hole_mass_mₑ": 2.6, "hole_masses_by_direction_mₑ": {"in the ab plane": 2.0, "along c": 5.5}, "hole_density_of_states_mass_mₑ": 5.9, "effective_density_of_valence_states_at_300_K_per_cm3": 3.6e+20, "valence_top_at": "near k = (0.21, 0, 0.5)", "distance_to_the_next_valence_band_eV": 0.0}, "ground_state": {"method": "r²SCAN", "program": "dft", "energy_above_hull_meV_per_atom": 0, "magnetic_order": "none"}, "run_times": {"this_property": ["r²SCAN single point with band energies (14 atoms, 36 k-points, bands at 30 k-points): 19 s on 4 vCPUs (Intel Xeon).", "r²SCAN single point with band energies, 4 runs (14 atoms, 36 k-points): from 17 s (bands at 173 k-points) to 42 s (bands at 320 k-points) on 16 vCPUs (Intel Xeon), summing to 1.8 min.", "BoltzTraP2, band interpolation and Boltzmann transport (14 atoms, 8 bands, 406 irreducible k-points): 5 s on 4 vCPUs (AMD EPYC).", "Together these used 30 vCPU-minutes."]}}